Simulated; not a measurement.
{"property": "binding of a point defect to a dislocation", "host": "Rh", "host_structure": "fcc", "dislocation": "1/2⟨110⟩ edge dislocation", "burgers_vector": "1/2⟨110⟩, 2.67 Å long", "line": "⟨112⟩", "glide_plane": "{111}", "defect": "Mg in place of Rh", "series": ["Substitutes for Rh, and its vacancy, at the 1/2⟨110⟩ edge dislocation in Rh, by defect", "Mg in place of Rh at the dislocations of Rh, by dislocation", "Substitutional Mg at the 1/2⟨110⟩ edge dislocation in fcc elements, by host"], "definition": "The defect's energy in the perfect crystal less that at its best place found at the core, each over the same cell without it, so that a positive value means attraction. The defect is defined by the atoms added and removed, and may take any shape.", "cell": "A periodic cell of 744 atoms, 9.3 Å long along the line, has two straight dislocations of opposite sign. Each lies 24 Å from the nearest other, and the cell was strained to cancel its mean normal stresses across the line, which leaves shear stresses of up to 1.4 GPa. Like dislocations repeat every 42 Å on a glide plane, which makes a split or spread core narrower than a lone one. One dislocation takes the defect.", "method": "Plane-wave PAW DFT in our DFT code, at 0 K, with no vibrations or spin–orbit coupling. Every run has a cutoff of 330 eV (the middle of its fade, and below the program's default for many elements), with our DFT code's larger frozen core for Rh, and Gaussian smearing of 0.25 eV. PBEsol relaxed the structures, at its own lattice. The values in r²SCAN and RPBE are single points on those, scaled to each one's own volume. Each supercell's energy follows our DFT code's search for lower electronic states, magnetic ones included. The reference is a perfect supercell of 288 atoms with the same length along the line. Forces are under 0.02 eV/Å, with the atoms over 11 Å across the line from the defect held, on a 1×1×2 k-mesh that is shifted by a quarter step. Half-shifted meshes of 2×3×7 and 3×3×7 in the two cells, run from the same moments with no new search, change PBEsol's binding by -0.01 eV, which is added to each method's value. They also decide between places within 0.08 eV.", "search": "At the core the learned potential PET-MAD made 47 relaxations, from unlike sites and from random leaps. DFT relaxed 5 structures: the lowest of those and some sites picked for their strain or bonding. The perfect crystal was searched likewise, with 1 in DFT.", "known_errors": "This kind of calculation narrowly missed its check against measurements. r²SCAN gave 9 of 13 bindings within a factor of 1.5 (median error 18%), while H in Al, N in Fe, O in Ta and Ag in Al were 36 to 70% too weak. Differences between like cases had 13 of 16 signs right, but a median error of 53%, where 50% was allowed. That covers only the hosts Al, Fe, Ni, Cu, Ag, Ta and W. In a test with embedded-atom potentials, this cell bound a vacancy 16% more strongly in Al and 26% more strongly in Cu than a cell over twice as wide. In 5 DFT repeats, a line at least half as long again changed the binding by 0.015 eV (3%) on average. In 11 random cases, a search twice as wide and from another seed changed none by over 0.03 eV (3%). On nine bindings in Al, Cu, Mo and W, eight of them in smaller cells, r²SCAN in VASP differed by 0.012 eV (2%) on average, and by at most 0.035 eV (9%). On 27 in Al, Nb and Ta it differed by 0.029 eV (4%) on average, and most for Fe, whose moments differed too: by 0.12 eV (14%) in Ta, and by 0.23 eV in Nb, where our DFT code found no binding. In 58 tests of r²SCAN, PBEsol and RPBE on small cells, these settings gave forces within 0.5% of those at 600 eV with the default cores.", "binding_energy_eV": {"PBEsol": 0.53, "r²SCAN": 0.49, "RPBE": 0.45}, "agreement": "All find attraction. They span 0.08 eV, or 16% of their mean size.", "by_place": {"about": "PBEsol's binding at each unlike place that it relaxed, on the relaxations' mesh, plus the finer meshes' change of the best place's binding. So the other rows can be 0.1 eV off.", "columns": ["x from the core's middle (Å)", "y", "the clean site's volume (% over the crystal's)", "nearest atoms", "binding (eV)"], "rows": [[-2.7, 1.3, 6.7, "12 Rh at 2.60–2.99 Å", 0.53], [-4.2, 1.3, 7.6, "13 Rh at 2.61–3.15 Å", 0.52], [-4.9, -0.8, -2.3, "11 Rh at 2.54–2.76 Å", 0.05], [18.4, -0.3, 0.0, "12 Rh at 2.69–2.71 Å", 0.01, "between the dislocations"], [-3.7, -3.1, -3.2, "12 Rh at 2.58–2.74 Å", -0.03]]}, "structures_in_PBEsol": {"about": "Of the main states. Atoms are given in Å from the guest, with z along the line, and at the core y normal to {111}. The crystal's nearest neighbours are 2.67 Å apart. A Löwdin charge depends on its basis, and suits only a comparison of the two places.", "clean_core": {"atoms_unlike_the_crystal's_by_common_neighbour_analysis_in_4.63_ang_of_line": {"hcp": 10, "other": 8}}, "at_the_core": {"ang_from_the_core's_middle": 3.0, "side": "away from the extra half-plane (stretched)", "clean_site's_Voronoi_volume_percent_over_the_crystal's": 6.7, "nearest_atoms": "12 Rh at 2.60–2.99 Å", "ang_off_its_site": 0.06, "host_atoms_that_moved_over_0.3_bonds": 0, "Lowdin_charge_e": 1.15, "moment_added_to_the_cell_muB": 0.0, "atoms": ["Mg 0.00 0.00 0.00", "Rh 0.36 -2.24 -1.26", "Rh -1.42 2.17 0.58", "Rh 1.51 2.13 0.64", "Rh -1.44 0.02 2.28", "Rh -0.92 -2.27 1.14", "Rh 1.53 0.00 -2.27", "Rh 0.03 2.13 -1.74", "Rh 1.52 -0.01 2.39", "Rh -1.51 0.02 -2.44", "Rh 1.63 -2.20 1.04", "Rh 2.96 0.00 0.05", "Rh -2.98 0.08 -0.17", "Rh -2.16 -2.19 -1.14", "Rh 0.04 2.11 2.91", "Rh 2.90 -2.20 -1.28", "Rh 2.92 2.12 -1.66", "Rh -2.79 2.22 -1.75"]}, "in_the_perfect_crystal": {"nearest_atoms": "12 Rh at 2.69–2.70 Å", "ang_off_its_site": 0.0, "host_atoms_that_moved_over_0.3_bonds": 0, "Lowdin_charge_e": 1.16, "moment_added_to_the_cell_muB": 0.0, "atoms": ["Mg 0.00 0.00 0.00", "Rh 1.35 0.00 2.33", "Rh -1.35 0.00 -2.33", "Rh 1.35 0.00 -2.33", "Rh -1.35 0.00 2.33", "Rh 1.35 -2.20 -0.78", "Rh 0.00 -2.20 1.56", "Rh -1.35 2.20 0.78", "Rh 0.00 2.20 -1.56", "Rh -1.35 -2.20 -0.78", "Rh 2.70 0.00 0.00", "Rh 1.35 2.20 0.78", "Rh -2.70 0.00 0.00", "Rh 0.00 -2.17 -3.08", "Rh 2.66 -2.18 1.54", "Rh -2.66 -2.18 1.54", "Rh 0.00 2.18 3.08", "Rh 2.66 2.18 -1.54", "Rh -2.66 2.18 -1.54"]}}, "run_times": ["PBEsol relaxation of the host alone in the dipole's cell, with a search for lower electronic states, in our DFT code (744 atoms): 226 s on one H200.", "a search of a defect's sites and shapes, with the learned potential PET-MAD, 2 runs (288 to 744 atoms): 151 to 263 s each on 16 vCPUs (AMD EPYC).", "PBEsol relaxation of the defect in the dipole's cell, with a search for lower electronic states, in our DFT code, 5 runs (744 atoms): 216 to 226 s each on one H200.", "PBEsol single point of the host alone in the dipole's cell, on a finer mesh, in our DFT code (744 atoms): 194 s on one H200.", "PBEsol single point of the defect in the dipole's cell, on a finer mesh, in our DFT code, 2 runs (744 atoms): 212 to 230 s each on one H200.", "r²SCAN single point of the defect in the dipole's cell, with a search for lower electronic states, in our DFT code (744 atoms): 369 s on one H200.", "r²SCAN single point of the host alone in the dipole's cell, with a search for lower electronic states, in our DFT code (744 atoms): 344 s on one H200.", "RPBE single point of the defect in the dipole's cell, with a search for lower electronic states, in our DFT code (744 atoms): 222 s on one H100.", "RPBE single point of the host alone in the dipole's cell, with a search for lower electronic states, in our DFT code (744 atoms): 210 s on one H200.", "PBEsol relaxation of the host alone in the perfect supercell, with a search for lower electronic states, in our DFT code (288 atoms): 783 s on 16 vCPUs (AMD EPYC).", "PBEsol relaxation of the defect in the perfect supercell, with a search for lower electronic states, in our DFT code (288 atoms): 886 s on 16 vCPUs (AMD EPYC).", "PBEsol single point of the host alone in the perfect supercell, on a finer mesh, in our DFT code (288 atoms): 35 s on one H200.", "PBEsol single point of the defect in the perfect supercell, on a finer mesh, in our DFT code (288 atoms): 34 s on one H200.", "r²SCAN single point of the defect in the perfect supercell, with a search for lower electronic states, in our DFT code (288 atoms): 1,709 s on 16 vCPUs (AMD EPYC).", "r²SCAN single point of the host alone in the perfect supercell, with a search for lower electronic states, in our DFT code (288 atoms): 1,391 s on 16 vCPUs (AMD EPYC).", "RPBE single point of the defect in the perfect supercell, with a search for lower electronic states, in our DFT code (288 atoms): 842 s on 16 vCPUs (AMD EPYC).", "RPBE single point of the host alone in the perfect supercell, with a search for lower electronic states, in our DFT code (288 atoms): 789 s on 16 vCPUs (AMD EPYC)."]}